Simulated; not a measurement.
{"series": "The ideal strength of diamond-cubic crystals in shear on (1 1 1) along [-1 -1 2]", "what_changes": "the crystal", "about": "These values are gathered from the members' own records, and the series may have further members that aren't given here. A pair of members is compared in the methods that have both. The methods disagree on it if two put it in opposite orders, each by more than any stated margin, and it's otherwise too close to tell if one is within that margin. Signs are counted likewise. A percentage is null where the mean size is within the margin. Agreement between methods doesn't show that they're right.", "quantities": [{"quantity": "the peak stress, in GPa", "methods_and_checks": ["The ideal strength is the first peak of the true stress against the engineering strain, along a path that keeps the cell's periodicity and the symmetry that the load leaves. It is an upper bound for a crystal with no defects, and real ones usually fail far below it. Each functional followed its own path in VASP 6.6.1 (a patched build), but any value of HSE06's is an estimate from a single point. On the cases calculated so far, the main method missed its check against published measurements, most of them taken from abstracts or at second hand: a crystal's lowest limit in shear differed from the stress at an indenter's first pop-in by 38% (1.9 GPa) at the median of 22 crystals, and was the higher in 12, and the order was right in 83% of the pairs whose measurements differ by over 30%."], "members": [{"member": "diamond-cubic C", "r2SCAN": 138.2, "PBEsol": 134.0, "RPBE": 125.8, "HSE06": 147.8}, {"member": "diamond-cubic Si", "note": "In r²SCAN the path becomes unstable at about 23.4% strain and 13.7 GPa, which is 98% of its highest stress, by a long elastic wave that runs along about (-1, 0, 0.1) in x, y and z and moves the atoms along (0, 0, 1). Beyond that the crystal would leave this path. It may fail there, or turn into a less symmetric form that carries more, which wasn't followed. HSE06's estimate is rough, since on its coarser k-mesh the same estimate of r²SCAN's own stress is 26% off.", "r2SCAN": 13.9, "PBEsol": 10.8, "RPBE": 11.8, "HSE06": 14.7}, {"member": "diamond-cubic Ge", "note": "In r²SCAN the path becomes unstable at about 23.4% strain and 9.54 GPa, which is 99% of its highest stress, by a long elastic wave that runs along about (0, 0, 1) in x, y and z and moves the atoms along (1, 0, 0.1). Beyond that the crystal would leave this path. It may fail there, or turn into a less symmetric form that carries more, which wasn't followed. HSE06's estimate is rough, since on its coarser k-mesh the same estimate of r²SCAN's own stress is 10% off.", "r2SCAN": 9.67, "PBEsol": 7.72, "RPBE": 7.27, "HSE06": 9.98}], "agreement": {"margin": 0.2, "all methods": {"on_each_member's_sign": {"agree": 3, "disagree": 0}, "on_each_pair's_order": {"agree": 3, "disagree": 0}}, "PBEsol against r2SCAN": {"on_each_member's_sign": {"agree": 3, "disagree": 0}, "on_each_pair's_order": {"agree": 3, "disagree": 0}, "mean_difference": -3.08, "mean_absolute_difference_as_percent_of_the_mean_size": 5.7, "mean_absolute_difference_in_changes_between_members_as_percent_of_their_mean_size": 1.8}, "RPBE against r2SCAN": {"on_each_member's_sign": {"agree": 3, "disagree": 0}, "on_each_pair's_order": {"agree": 3, "disagree": 0}, "mean_difference": -5.63, "mean_absolute_difference_as_percent_of_the_mean_size": 10.4, "mean_absolute_difference_in_changes_between_members_as_percent_of_their_mean_size": 8.0}, "HSE06 against r2SCAN": {"on_each_member's_sign": {"agree": 3, "disagree": 0}, "on_each_pair's_order": {"agree": 3, "disagree": 0}, "mean_difference": 3.57, "mean_absolute_difference_as_percent_of_the_mean_size": 6.6, "mean_absolute_difference_in_changes_between_members_as_percent_of_their_mean_size": 7.2}}}, {"quantity": "the strain at the peak, in per cent", "methods_and_checks": ["The ideal strength is the first peak of the true stress against the engineering strain, along a path that keeps the cell's periodicity and the symmetry that the load leaves. It is an upper bound for a crystal with no defects, and real ones usually fail far below it. Each functional followed its own path in VASP 6.6.1 (a patched build), but any value of HSE06's is an estimate from a single point. On the cases calculated so far, the main method missed its check against published measurements, most of them taken from abstracts or at second hand: a crystal's lowest limit in shear differed from the stress at an indenter's first pop-in by 38% (1.9 GPa) at the median of 22 crystals, and was the higher in 12, and the order was right in 83% of the pairs whose measurements differ by over 30%."], "members": [{"member": "diamond-cubic C", "r2SCAN": 27.6, "PBEsol": 28.0, "RPBE": 27.6}, {"member": "diamond-cubic Si", "note": "In r²SCAN the path becomes unstable at about 23.4% strain and 13.7 GPa, which is 98% of its highest stress, by a long elastic wave that runs along about (-1, 0, 0.1) in x, y and z and moves the atoms along (0, 0, 1). Beyond that the crystal would leave this path. It may fail there, or turn into a less symmetric form that carries more, which wasn't followed. HSE06's estimate is rough, since on its coarser k-mesh the same estimate of r²SCAN's own stress is 26% off.", "r2SCAN": 24.5, "PBEsol": 22.9, "RPBE": 22.8}, {"member": "diamond-cubic Ge", "note": "In r²SCAN the path becomes unstable at about 23.4% strain and 9.54 GPa, which is 99% of its highest stress, by a long elastic wave that runs along about (0, 0, 1) in x, y and z and moves the atoms along (1, 0, 0.1). Beyond that the crystal would leave this path. It may fail there, or turn into a less symmetric form that carries more, which wasn't followed. HSE06's estimate is rough, since on its coarser k-mesh the same estimate of r²SCAN's own stress is 10% off.", "r2SCAN": 24.5, "PBEsol": 22.3, "RPBE": 24.5}], "agreement": {"margin": 2.0, "all methods": {"on_each_member's_sign": {"agree": 3, "disagree": 0}, "on_each_pair's_order": {"agree": 2, "disagree": 0, "too_close_to_tell": 1}}, "PBEsol against r2SCAN": {"on_each_member's_sign": {"agree": 3, "disagree": 0}, "on_each_pair's_order": {"agree": 2, "disagree": 0, "too_close_to_tell": 1}, "mean_difference": -1.13, "mean_absolute_difference_as_percent_of_the_mean_size": 5.5, "mean_absolute_difference_in_changes_between_members_as_percent_of_their_mean_size": 83.9}, "RPBE against r2SCAN": {"on_each_member's_sign": {"agree": 3, "disagree": 0}, "on_each_pair's_order": {"agree": 2, "disagree": 0, "too_close_to_tell": 1}, "mean_difference": -0.567, "mean_absolute_difference_as_percent_of_the_mean_size": 2.2, "mean_absolute_difference_in_changes_between_members_as_percent_of_their_mean_size": 54.8}}}]}